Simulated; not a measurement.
{"series": "Single impacts of Ar at 50 eV on Si(111), with one H on each top Si atom, after 5.2 exchanges per nm² of H for F, along the normal", "what_changes": "the aim", "about": "These values are gathered from the members' own records, and the series may have further members that aren't given here. A pair of members is compared in the methods that have both. The methods disagree on it if two put it in opposite orders, each by more than any stated margin, and it's otherwise too close to tell if one is within that margin. Signs are counted likewise. A percentage is null where the mean size is within the margin. Agreement between methods doesn't show that they're right.", "quantities": [{"quantity": "the share of its energy that the projectile takes away, in %", "methods_and_checks": ["Each value is from one trajectory of a neutral atom into a slab at rest, by Born–Oppenheimer dynamics in VASP in the functional that is named. It hasn't been checked against measurements. The periodic cells are small, which can change what leaves and the damage. Such cells were tested against much larger ones with Ar, on a learned potential. Where either cell lost an atom off its top, both lost as many in about 70%. The counts of broken bonds differed by 28% of their mean. Bonds are judged by distance."], "members": [{"member": "a point 0.1 Å from the highest Si atom", "note": "In r²SCAN: The Ar is reflected, and keeps 2.29 eV (4.6% of its energy). Knocked off the top: H. Once relaxed, atoms of the slab that have moved by over 1 Å: 2 Si (the deepest began 7.1 Å beneath the host's top), of which 1 took a like atom's place. The furthest move is 6.98 Å. Bonds between its remaining atoms that are broken: 5 Si–Si. New ones: 9 Si–Si (2.34 to 2.68 Å). Its own record lists a doubt.", "r²SCAN": 4.6}, {"member": "point 1 of an evenly scattered sequence", "note": "In r²SCAN: The Ar is still trapped at the end, and once relaxed lies 3.0 Å beneath the host's top, 2.95 Å from the nearest Si. Nothing leaves within 565 fs. Once relaxed, atoms of the slab that have moved by over 1 Å: 5 Si, 2 F and 1 H (the deepest began 3.9 Å beneath the host's top), of which 2 took a like atom's place. The furthest move is 4.94 Å. Bonds between its remaining atoms that are broken: 8 Si–Si and 1 Si–F. New ones: 9 Si–Si, 1 Si–H and 1 Si–F (1.67 to 2.68 Å). Its own record lists a doubt.", "r²SCAN": 0.0}]}, {"quantity": "the projectile's greatest depth beneath the host's highest atom, in Å", "methods_and_checks": ["Each value is from one trajectory of a neutral atom into a slab at rest, by Born–Oppenheimer dynamics in VASP in the functional that is named. It hasn't been checked against measurements."], "members": [{"member": "a point 0.1 Å from the highest Si atom", "note": "Its own record lists a doubt.", "r²SCAN": 1.41}, {"member": "point 1 of an evenly scattered sequence", "note": "Its own record lists a doubt.", "r²SCAN": 5.69}]}, {"quantity": "the greatest kinetic energy of any of the slab's atoms, in eV", "methods_and_checks": ["Each value is from one trajectory of a neutral atom into a slab at rest, by Born–Oppenheimer dynamics in VASP in the functional that is named. It hasn't been checked against measurements."], "members": [{"member": "a point 0.1 Å from the highest Si atom", "note": "Its own record lists a doubt.", "r²SCAN": 21.96}, {"member": "point 1 of an evenly scattered sequence", "note": "Its own record lists a doubt.", "r²SCAN": 8.29}]}, {"quantity": "the potential energy at the step with the greatest force on the projectile, in eV", "methods_and_checks": ["Single points in VASP on structures from one r²SCAN trajectory for each member, counted from the slab at rest and the projectile far away. All the methods share those structures, and what an impact leaves is partly chance, so their agreement doesn't make a jump between members a trend. No such energy has been checked against a measurement."], "members": [{"member": "a point 0.1 Å from the highest Si atom", "note": "Its own record lists a doubt.", "r²SCAN": 12.37, "r²SCAN+rVV10": 12.25, "PBEsol": 11.81, "RPBE": 12.5}, {"member": "point 1 of an evenly scattered sequence", "note": "Its own record lists a doubt.", "r²SCAN": 24.83, "r²SCAN+rVV10": 24.55, "PBEsol": 23.06, "RPBE": 25.36}], "agreement": {"margin": 0.2, "all methods": {"on_each_member's_sign": {"agree": 2, "disagree": 0}, "on_each_pair's_order": {"agree": 1, "disagree": 0}}, "r²SCAN+rVV10 against r²SCAN": {"on_each_member's_sign": {"agree": 2, "disagree": 0}, "on_each_pair's_order": {"agree": 1, "disagree": 0}, "mean_difference": -0.2, "mean_absolute_difference_as_percent_of_the_mean_size": 1.1, "mean_absolute_difference_in_changes_between_members_as_percent_of_their_mean_size": 1.3}, "PBEsol against r²SCAN": {"on_each_member's_sign": {"agree": 2, "disagree": 0}, "on_each_pair's_order": {"agree": 1, "disagree": 0}, "mean_difference": -1.16, "mean_absolute_difference_as_percent_of_the_mean_size": 6.3, "mean_absolute_difference_in_changes_between_members_as_percent_of_their_mean_size": 9.7}, "RPBE against r²SCAN": {"on_each_member's_sign": {"agree": 2, "disagree": 0}, "on_each_pair's_order": {"agree": 1, "disagree": 0}, "mean_difference": 0.33, "mean_absolute_difference_as_percent_of_the_mean_size": 1.8, "mean_absolute_difference_in_changes_between_members_as_percent_of_their_mean_size": 3.2}}}, {"quantity": "the lasting energy of the relaxed slab and of all that left it, in eV", "methods_and_checks": ["Single points in VASP on structures from one r²SCAN trajectory for each member, counted from the slab at rest and the projectile far away. All the methods share those structures, and what an impact leaves is partly chance, so their agreement doesn't make a jump between members a trend. No such energy has been checked against a measurement. The periodic cells are small, which can change what leaves and the damage. Such cells were tested against much larger ones with Ar, on a learned potential. Where either cell lost an atom off its top, both lost as many in about 70%. The counts of broken bonds differed by 28% of their mean. Bonds are judged by distance."], "members": [{"member": "a point 0.1 Å from the highest Si atom", "note": "One k-point couples the damage to its periodic images, so each method's value includes +0.30 eV, by which a shifted 2×2 mesh changes r²SCAN's on the same structures. Its own record lists a doubt.", "r²SCAN": 9.9, "r²SCAN+rVV10": 9.84, "PBEsol": 8.62, "RPBE": 8.99}, {"member": "point 1 of an evenly scattered sequence", "note": "One k-point couples the damage to its periodic images, so each method's value includes +0.28 eV, by which a shifted 2×2 mesh changes r²SCAN's on the same structures. Its own record lists a doubt.", "r²SCAN": 11.6, "r²SCAN+rVV10": 11.38, "PBEsol": 10.1, "RPBE": 11.09}], "agreement": {"margin": 0.3, "all methods": {"on_each_member's_sign": {"agree": 2, "disagree": 0}, "on_each_pair's_order": {"agree": 1, "disagree": 0}}, "r²SCAN+rVV10 against r²SCAN": {"on_each_member's_sign": {"agree": 2, "disagree": 0}, "on_each_pair's_order": {"agree": 1, "disagree": 0}, "mean_difference": -0.14, "mean_absolute_difference_as_percent_of_the_mean_size": 1.3, "mean_absolute_difference_in_changes_between_members_as_percent_of_their_mean_size": 9.4}, "PBEsol against r²SCAN": {"on_each_member's_sign": {"agree": 2, "disagree": 0}, "on_each_pair's_order": {"agree": 1, "disagree": 0}, "mean_difference": -1.39, "mean_absolute_difference_as_percent_of_the_mean_size": 12.9, "mean_absolute_difference_in_changes_between_members_as_percent_of_their_mean_size": 12.9}, "RPBE against r²SCAN": {"on_each_member's_sign": {"agree": 2, "disagree": 0}, "on_each_pair's_order": {"agree": 1, "disagree": 0}, "mean_difference": -0.71, "mean_absolute_difference_as_percent_of_the_mean_size": 6.6, "mean_absolute_difference_in_changes_between_members_as_percent_of_their_mean_size": 23.5}}}]}